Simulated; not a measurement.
{"material": "amorphous Si₆₂Al₃₈ oxynitride with 18% N", "family": "silicate, aluminate and oxynitride glasses", "design": {"Al": 38, "Mg": 0, "Sr": 0, "La": 0, "Y": 0, "Sc": 0, "Ta": 0, "Ti": 0, "nitrogen": 18}, "nominal_atomic_percent": {"Si": 23.3, "Al": 14.28, "O": 51.18, "N": 11.23}, "method": "One small cell of this glass, which a learned potential quenched from the melt. r²SCAN in the DFT code relaxed the atoms without spin, in a cell whose volume the potential had set, and HSE06 was run on the result. A gap lies between a cell's highest filled and lowest empty levels at Γ, so tail and defect states count. The formation energy is from the elements' crystals and O₂ and N₂ molecules, with no correction. The quench is many orders of magnitude faster than any real melt's, and the glass has no hydrogen or pores, so a deposited film may be denser or lighter. This composition may crystallise, unmix or lose nitrogen when it is really melted.", "check_against_measurements": "None of these values has been checked against measurements.", "atoms_in_the_cell": {"Al": 11, "N": 9, "O": 41, "Si": 19}, "shows_crystalline_order": false, "formation_energy_ev_per_atom": -2.591, "r2scan_gap_ev": 3.784, "hse06_gap_ev": 4.779, "relaxation": {"converged": true, "steps": 5, "energy_change_ev": -0.08, "largest_force_left_ev_per_angstrom": 0.03}, "structure_from_the_learned_potential": {"cubic_cell_side_angstrom": 10.111, "positions_angstrom": {"Al": [[2.82, 4.296, 2.118], [2.316, 1.807, 1.581], [5.244, 8.375, 4.024], [7.287, 4.172, 4.253], [7.577, 0.544, 9.106], [2.7, 8.705, 8.513], [3.516, 6.869, 6.614], [2.876, 6.505, 3.569], [1.798, 4.052, 5.276], [0.172, 7.124, 2.08], [4.057, 7.378, 1.057]], "N": [[0.035, 8.288, 0.67], [7.56, 9.737, 0.648], [1.575, 3.393, 0.781], [1.855, 0.067, 1.806], [3.664, 2.699, 2.302], [6.379, 4.737, 9.001], [2.642, 2.454, 5.557], [9.537, 5.998, 7.097], [1.666, 10.064, 9.102]], "O": [[3.811, 8.411, 2.669], [8.211, 5.375, 3.409], [5.749, 3.966, 3.514], [8.566, 7.692, 2.45], [4.123, 8.465, 7.537], [8.133, 7.415, 5.11], [8.511, 0.649, 2.904], [0.473, 1.49, 4.21], [6.993, 7.012, 7.643], [5.044, 1.76, 4.573], [3.754, 7.19, 4.904], [6.085, 6.924, 3.482], [5.28, 7.089, 10.001], [0.121, 3.803, 5.687], [6.46, 9.877, 8.008], [5.03, 3.309, 6.831], [0.978, 0.523, 6.604], [4.307, 0.795, 6.884], [0.392, 5.476, 1.728], [2.426, 9.941, 4.491], [8.852, 4.069, 0.152], [2.735, 8.164, 0.151], [7.846, 7.012, 10.083], [3.441, 5.955, 1.91], [9.668, 2.99, 2.396], [5.655, 8.997, 5.578], [7.632, 4.967, 5.937], [7.066, 2.159, 9.491], [9.235, 0.684, 8.521], [2.23, 4.847, 3.748], [1.496, 7.716, 3.172], [1.326, 5.081, 8.792], [4.455, 5.783, 7.554], [1.89, 7.438, 7.596], [8.568, 3.448, 7.808], [8.134, 2.688, 4.526], [3.618, 3.736, 9.032], [1.225, 2.479, 8.373], [6.189, 9.419, 2.985], [2.094, 5.486, 6.299], [6.202, 1.719, 2.123]], "Si": [[7.068, 0.328, 2.162], [9.09, 4.355, 6.624], [9.175, 1.958, 3.56], [7.667, 6.864, 3.601], [8.025, 6.58, 6.493], [1.377, 9.253, 0.434], [8.438, 8.314, 0.767], [1.987, 3.637, 9.2], [4.88, 4.345, 8.105], [7.683, 3.587, 9.195], [10.045, 4.025, 1.236], [5.146, 2.511, 3.105], [0.657, 0.934, 8.157], [4.27, 2.13, 5.96], [5.273, 9.583, 6.996], [1.074, 6.022, 7.496], [1.648, 1.097, 5.251], [6.559, 6.488, 9.19], [2.37, 9.186, 3.076]]}}, "structure_relaxed_by_dft": {"cubic_cell_side_angstrom": 10.111, "positions_angstrom": {"Al": [[2.844, 4.282, 2.113], [2.336, 1.79, 1.575], [5.258, 8.383, 4.025], [7.284, 4.177, 4.237], [7.563, 0.55, 9.116], [2.702, 8.72, 8.505], [3.507, 6.869, 6.621], [2.889, 6.503, 3.559], [1.807, 4.047, 5.283], [0.158, 7.126, 2.067], [4.066, 7.381, 1.044]], "N": [[0.025, 8.288, 0.654], [7.552, 9.746, 0.654], [1.586, 3.394, 0.782], [1.852, 0.057, 1.803], [3.669, 2.675, 2.32], [6.379, 4.743, 8.997], [2.653, 2.451, 5.564], [9.534, 5.993, 7.089], [1.669, 10.079, 9.105]], "O": [[3.806, 8.405, 2.681], [8.2, 5.382, 3.393], [5.734, 3.975, 3.523], [8.55, 7.688, 2.434], [4.117, 8.468, 7.528], [8.102, 7.417, 5.101], [8.513, 0.643, 2.919], [0.476, 1.492, 4.224], [6.99, 7.021, 7.63], [5.061, 1.76, 4.586], [3.748, 7.183, 4.908], [6.066, 6.916, 3.475], [5.284, 7.117, 9.974], [0.137, 3.795, 5.712], [6.46, 9.85, 8.028], [5.025, 3.315, 6.837], [0.981, 0.517, 6.613], [4.319, 0.793, 6.893], [0.375, 5.476, 1.734], [2.436, 9.95, 4.494], [8.843, 4.05, 0.162], [2.731, 8.166, 0.143], [7.846, 7.02, 10.059], [3.446, 5.955, 1.897], [9.678, 2.973, 2.404], [5.67, 8.994, 5.581], [7.647, 4.965, 5.93], [7.031, 2.167, 9.471], [9.236, 0.699, 8.544], [2.252, 4.838, 3.746], [1.485, 7.712, 3.167], [1.329, 5.085, 8.783], [4.446, 5.779, 7.556], [1.884, 7.442, 7.599], [8.573, 3.436, 7.815], [8.127, 2.701, 4.517], [3.613, 3.732, 9.024], [1.229, 2.489, 8.368], [6.197, 9.422, 2.989], [2.097, 5.484, 6.304], [6.229, 1.736, 2.146]], "Si": [[7.076, 0.335, 2.173], [9.082, 4.343, 6.622], [9.173, 1.949, 3.573], [7.647, 6.866, 3.59], [8.025, 6.575, 6.479], [1.374, 9.246, 0.427], [8.417, 8.321, 0.764], [1.991, 3.648, 9.192], [4.881, 4.345, 8.108], [7.678, 3.58, 9.197], [10.041, 4.01, 1.242], [5.172, 2.51, 3.123], [0.646, 0.949, 8.158], [4.287, 2.122, 5.969], [5.284, 9.582, 6.994], [1.066, 6.029, 7.486], [1.645, 1.108, 5.267], [6.56, 6.493, 9.177], [2.363, 9.187, 3.082]]}}, "run_times": ["a learned potential's quench at 7 K/ps in LAMMPS, 4 melts to a run, 4 runs (399 to 402 atoms): 4,733 to 5,206 s each on 4 vCPUs (AMD EPYC).", "a learned potential's quench of 6 small cells in LAMMPS (80 atoms): 281 s on 4 vCPUs (AMD EPYC).", "r²SCAN relaxation, 6 runs (77 to 82 atoms): 11 to 20 s each on 16 vCPUs (AMD EPYC).", "r²SCAN single point, 6 runs (77 to 82 atoms): 5 to 7 s each on 16 vCPUs (AMD EPYC).", "HSE06 single point, 6 runs (77 to 82 atoms): 11 to 15 s each on 16 vCPUs (AMD EPYC)."]}